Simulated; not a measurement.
{"series": "Diffusion of the Al interstitial along interfaces of CuAl2 (θ phase)", "what_changes": "the liner or cap", "about": "These values are gathered from the members' own records, and the series may have further members that aren't given here. A pair of members is compared in the methods that have both. The methods disagree on it if two put it in opposite orders, each by more than any stated margin, and it's otherwise too close to tell if one is within that margin. Signs are counted likewise. A percentage is null where the mean size is within the margin. Agreement between methods doesn't show that they're right.", "quantities": [{"quantity": "migration barrier in the easiest direction, in eV", "methods_and_checks": [{"for": ["coincidence interface of Al-terminated θ-CuAl2(001) with N-terminated WC-type TaN(0001)", "coincidence interface of Al-terminated θ-CuAl2(001) with O-terminated α-quartz SiO2(0001)", "coincidence interface of Al-terminated θ-CuAl2(001) with Ta-terminated WC-type TaN(0001)", "coincidence interface of Al-terminated θ-CuAl2(001) with Ti(0001)", "coincidence interface of Al-terminated θ-CuAl2(001) with TiN(001)"], "about": "r²SCAN forms and saddles in the DFT code, from a learned potential's search, with the other methods as single points on those structures, scaled to their own lattices. They're at 0 K, with one defect in a small periodic cell. Each migration barrier counts from the lowest state in its own cell, so an interface that binds the mover can have a higher one than the crystal and still carry more. A migration barrier leaves out the cost of forming the defect. Antisites weren't sought beside a guest, while one of the host's own defects stands for any small group that was found with that atom less or more. Guests weren't tried inside the liner or cap. This sort missed its lab check, of activation energies along wires' interfaces. Differences between liners or caps were off by 0.39 eV, or 128% of their measured size. Real liners and caps are often amorphous, and ours are crystals."}, {"for": ["coincidence interface of Al-terminated θ-CuAl2(001) with hcp Co(0001)"], "about": "Each migration barrier counts from the lowest state in its own cell, so an interface that binds the mover can have a higher one than the crystal and still carry more. A migration barrier leaves out the cost of forming the defect. Antisites weren't sought beside a guest, while one of the host's own defects stands for any small group that was found with that atom less or more. Guests weren't tried inside the liner or cap. This sort missed its lab check, of activation energies along wires' interfaces. Differences between liners or caps were off by 0.39 eV, or 128% of their measured size. Real liners and caps are often amorphous, and ours are crystals."}, {"for": ["coincidence interface of Al-terminated θ-CuAl2(001) with two sheets of graphene"], "about": "r²SCAN+rVV10 forms and saddles in the DFT code, from a learned potential's search, with the other methods as single points on those structures, scaled to their own lattices. They're at 0 K, with one defect in a small periodic cell. Each migration barrier counts from the lowest state in its own cell, so an interface that binds the mover can have a higher one than the crystal and still carry more. A migration barrier leaves out the cost of forming the defect. Antisites weren't sought beside a guest, while one of the host's own defects stands for any small group that was found with that atom less or more. Guests weren't tried inside the liner or cap. This sort missed its lab check, of activation energies along wires' interfaces. Differences between liners or caps were off by 0.39 eV, or 128% of their measured size. Real liners and caps are often amorphous, and ours are crystals."}], "members": [{"member": "coincidence interface of Al-terminated θ-CuAl2(001) with N-terminated WC-type TaN(0001)", "note": "In the perfect crystal its lowest form is Al on Cu and what that has displaced, which in r²SCAN is 0.69 eV under the lowest listed one with no antisite. For the Al interstitial, at the interface: its route along [010] passes a form with an atom on another element's site, and such routes weren't sought systematically. For the Al interstitial, at the interface: its highest hop along [010] moves 3 atoms at once, by 7.7 Å in all, in a cell only 8.5 Å wide, so its barrier may depend on that width. The clean interface already has Cu on or near sites of the crystal's Al (2.6 to 3.2 Å from the plane) and Al on a site of the crystal's Cu (3.6 Å from the plane). Sites here are named by their atoms in the clean cell. So a guest or vacancy in such an atom's place is really on the other sublattice, and its binding includes that antisite's removal, while the other element in its place restores the crystal's order.", "r²SCAN": 1.72, "PBEsol": 1.55, "RPBE": 1.44}, {"member": "coincidence interface of Al-terminated θ-CuAl2(001) with O-terminated α-quartz SiO2(0001)", "note": "In the perfect crystal its lowest form is Al on Cu and what that has displaced, which in r²SCAN is 0.69 eV under the lowest listed one with no antisite. For the Al interstitial, at the interface: its highest hop along [010] moves 4 atoms at once, by 6.6 Å in all, in a cell only 8.5 Å wide, so its barrier may depend on that width.", "r²SCAN": 0.98, "PBEsol": 1.0, "RPBE": 1.02}, {"member": "coincidence interface of Al-terminated θ-CuAl2(001) with Ta-terminated WC-type TaN(0001)", "note": "At the interface its lowest form is Al on Cu and what that has displaced, which in r²SCAN is 0.27 eV under the lowest listed one with no antisite. In the perfect crystal its lowest form is Al on Cu and what that has displaced, which in r²SCAN is 0.69 eV under the lowest listed one with no antisite. For the Al interstitial, at the interface: in this narrow cell it can travel through its periodic image, by a closed row of displaced atoms or by leaving a part of itself behind, which is no lone defect's route. Such forms, and the hops whose proposed paths do so, were set aside. For the Al interstitial, at the interface: its lowest form has an atom on another element's site, and might come apart. Unlike atoms of the wire have changed places beside the clean interface, so some may lie on the other element's sites. Sites here are named by their atoms in the clean cell. So a guest or vacancy in such an atom's place is really on the other sublattice, and its binding includes that antisite's removal, while the other element in its place restores the crystal's order.", "r²SCAN": 1.01, "PBEsol": 0.94, "RPBE": 0.79}, {"member": "coincidence interface of Al-terminated θ-CuAl2(001) with Ti(0001)", "note": "In the perfect crystal its lowest form is Al on Cu and what that has displaced, which in r²SCAN is 0.69 eV under the lowest listed one with no antisite. For the Al interstitial, at the interface: in this narrow cell it can travel through its periodic image, by a closed row of displaced atoms or by leaving a part of itself behind, which is no lone defect's route. Such forms, and the hops whose proposed paths do so, were set aside. For the Al interstitial, at the interface: its route along [010] passes a form with an atom on another element's site, and such routes weren't sought systematically. For the Al interstitial, at the interface: in r²SCAN, the cell without the defect is magnetic, which may be an artefact. For the Al interstitial, at the interface: the final single point at its lowest form is magnetic, which lowers it by 0.08 eV in r²SCAN, and it wasn't relaxed in that state. For the Al interstitial, at the interface: the final single point at its highest point along [010] is magnetic, which lowers it by 0.09 eV in r²SCAN, and it wasn't relaxed in that state. For the Al interstitial, at the interface: its highest hop along [010] moves 5 atoms at once, by 8.3 Å in all, in a cell only 8.5 Å wide, so its barrier may depend on that width.", "r²SCAN": 2.23, "PBEsol": 2.16, "RPBE": 1.97}, {"member": "coincidence interface of Al-terminated θ-CuAl2(001) with TiN(001)", "note": "At the interface its lowest form is Al on Cu and what that has displaced, which in r²SCAN is 0.00 eV under the lowest listed one with no antisite. In the perfect crystal its lowest form is Al on Cu and what that has displaced, which in r²SCAN is 0.69 eV under the lowest listed one with no antisite. For the Al interstitial, at the interface: its lowest form has an atom on another element's site, and might come apart.", "r²SCAN": 0.29, "PBEsol": 0.27, "RPBE": 0.26}, {"member": "coincidence interface of Al-terminated θ-CuAl2(001) with hcp Co(0001)"}, {"member": "coincidence interface of Al-terminated θ-CuAl2(001) with two sheets of graphene", "note": "In the perfect crystal its lowest form is Al on Cu and what that has displaced, which in r²SCAN+rVV10 is 0.71 eV under the lowest listed one with no antisite. For the Al interstitial, at the interface: in RPBE+D4, the program warns that its dispersion energy in the cell without the defect may not compare with other structures'. For the Al interstitial, at the interface: in RPBE+D4, the program warns that its dispersion energy at its lowest form may not compare with other structures'. For the Al interstitial, at the interface: in RPBE+D4, the program warns that its dispersion energy at its highest point along [010] may not compare with other structures'.", "r²SCAN+rVV10": 0.1, "rev-vdW-DF2": 0.17, "RPBE+D4": 0.11}]}, {"quantity": "segregation energy of the lowest state, in eV (negative where it's bound)", "methods_and_checks": [{"for": ["coincidence interface of Al-terminated θ-CuAl2(001) with N-terminated WC-type TaN(0001)", "coincidence interface of Al-terminated θ-CuAl2(001) with O-terminated α-quartz SiO2(0001)", "coincidence interface of Al-terminated θ-CuAl2(001) with Ta-terminated WC-type TaN(0001)", "coincidence interface of Al-terminated θ-CuAl2(001) with Ti(0001)", "coincidence interface of Al-terminated θ-CuAl2(001) with TiN(001)"], "about": "r²SCAN forms and saddles in the DFT code, from a learned potential's search, with the other methods as single points on those structures, scaled to their own lattices. They're at 0 K, with one defect in a small periodic cell. Each migration barrier counts from the lowest state in its own cell, so an interface that binds the mover can have a higher one than the crystal and still carry more. A migration barrier leaves out the cost of forming the defect. Antisites weren't sought beside a guest, while one of the host's own defects stands for any small group that was found with that atom less or more. Guests weren't tried inside the liner or cap. This sort missed its lab check, of activation energies along wires' interfaces. Differences between liners or caps were off by 0.39 eV, or 128% of their measured size. Real liners and caps are often amorphous, and ours are crystals."}, {"for": ["coincidence interface of Al-terminated θ-CuAl2(001) with hcp Co(0001)"], "about": "Each migration barrier counts from the lowest state in its own cell, so an interface that binds the mover can have a higher one than the crystal and still carry more. A migration barrier leaves out the cost of forming the defect. Antisites weren't sought beside a guest, while one of the host's own defects stands for any small group that was found with that atom less or more. Guests weren't tried inside the liner or cap. This sort missed its lab check, of activation energies along wires' interfaces. Differences between liners or caps were off by 0.39 eV, or 128% of their measured size. Real liners and caps are often amorphous, and ours are crystals."}, {"for": ["coincidence interface of Al-terminated θ-CuAl2(001) with two sheets of graphene"], "about": "r²SCAN+rVV10 forms and saddles in the DFT code, from a learned potential's search, with the other methods as single points on those structures, scaled to their own lattices. They're at 0 K, with one defect in a small periodic cell. Each migration barrier counts from the lowest state in its own cell, so an interface that binds the mover can have a higher one than the crystal and still carry more. A migration barrier leaves out the cost of forming the defect. Antisites weren't sought beside a guest, while one of the host's own defects stands for any small group that was found with that atom less or more. Guests weren't tried inside the liner or cap. This sort missed its lab check, of activation energies along wires' interfaces. Differences between liners or caps were off by 0.39 eV, or 128% of their measured size. Real liners and caps are often amorphous, and ours are crystals."}], "members": [{"member": "coincidence interface of Al-terminated θ-CuAl2(001) with N-terminated WC-type TaN(0001)", "note": "In the perfect crystal its lowest form is Al on Cu and what that has displaced, which in r²SCAN is 0.69 eV under the lowest listed one with no antisite. For the Al interstitial, at the interface: its route along [010] passes a form with an atom on another element's site, and such routes weren't sought systematically. For the Al interstitial, at the interface: its highest hop along [010] moves 3 atoms at once, by 7.7 Å in all, in a cell only 8.5 Å wide, so its barrier may depend on that width. For the Al interstitial, in the perfect crystal: its lowest form has an atom on another element's site, and might come apart. The clean interface already has Cu on or near sites of the crystal's Al (2.6 to 3.2 Å from the plane) and Al on a site of the crystal's Cu (3.6 Å from the plane). Sites here are named by their atoms in the clean cell. So a guest or vacancy in such an atom's place is really on the other sublattice, and its binding includes that antisite's removal, while the other element in its place restores the crystal's order.", "r²SCAN": -1.66, "PBEsol": -1.82, "RPBE": -1.35}, {"member": "coincidence interface of Al-terminated θ-CuAl2(001) with O-terminated α-quartz SiO2(0001)", "note": "In the perfect crystal its lowest form is Al on Cu and what that has displaced, which in r²SCAN is 0.69 eV under the lowest listed one with no antisite. For the Al interstitial, at the interface: its highest hop along [010] moves 4 atoms at once, by 6.6 Å in all, in a cell only 8.5 Å wide, so its barrier may depend on that width. For the Al interstitial, in the perfect crystal: its lowest form has an atom on another element's site, and might come apart.", "r²SCAN": -1.23, "PBEsol": -1.32, "RPBE": -1.08}, {"member": "coincidence interface of Al-terminated θ-CuAl2(001) with Ta-terminated WC-type TaN(0001)", "note": "At the interface its lowest form is Al on Cu and what that has displaced, which in r²SCAN is 0.27 eV under the lowest listed one with no antisite. In the perfect crystal its lowest form is Al on Cu and what that has displaced, which in r²SCAN is 0.69 eV under the lowest listed one with no antisite. For the Al interstitial, at the interface: in this narrow cell it can travel through its periodic image, by a closed row of displaced atoms or by leaving a part of itself behind, which is no lone defect's route. Such forms, and the hops whose proposed paths do so, were set aside. For the Al interstitial, at the interface: its lowest form has an atom on another element's site, and might come apart. For the Al interstitial, in the perfect crystal: its lowest form has an atom on another element's site, and might come apart. Unlike atoms of the wire have changed places beside the clean interface, so some may lie on the other element's sites. Sites here are named by their atoms in the clean cell. So a guest or vacancy in such an atom's place is really on the other sublattice, and its binding includes that antisite's removal, while the other element in its place restores the crystal's order.", "r²SCAN": -1.31, "PBEsol": -1.39, "RPBE": -1.24}, {"member": "coincidence interface of Al-terminated θ-CuAl2(001) with Ti(0001)", "note": "In the perfect crystal its lowest form is Al on Cu and what that has displaced, which in r²SCAN is 0.69 eV under the lowest listed one with no antisite. For the Al interstitial, at the interface: in this narrow cell it can travel through its periodic image, by a closed row of displaced atoms or by leaving a part of itself behind, which is no lone defect's route. Such forms, and the hops whose proposed paths do so, were set aside. For the Al interstitial, at the interface: its route along [010] passes a form with an atom on another element's site, and such routes weren't sought systematically. For the Al interstitial, at the interface: in r²SCAN, the cell without the defect is magnetic, which may be an artefact. For the Al interstitial, at the interface: the final single point at its lowest form is magnetic, which lowers it by 0.08 eV in r²SCAN, and it wasn't relaxed in that state. For the Al interstitial, at the interface: the final single point at its highest point along [010] is magnetic, which lowers it by 0.09 eV in r²SCAN, and it wasn't relaxed in that state. For the Al interstitial, at the interface: its highest hop along [010] moves 5 atoms at once, by 8.3 Å in all, in a cell only 8.5 Å wide, so its barrier may depend on that width. For the Al interstitial, in the perfect crystal: its lowest form has an atom on another element's site, and might come apart.", "r²SCAN": -2.13, "PBEsol": -2.07, "RPBE": -1.91}, {"member": "coincidence interface of Al-terminated θ-CuAl2(001) with TiN(001)", "note": "At the interface its lowest form is Al on Cu and what that has displaced, which in r²SCAN is 0.00 eV under the lowest listed one with no antisite. In the perfect crystal its lowest form is Al on Cu and what that has displaced, which in r²SCAN is 0.69 eV under the lowest listed one with no antisite. For the Al interstitial, at the interface: its lowest form has an atom on another element's site, and might come apart. For the Al interstitial, in the perfect crystal: its lowest form has an atom on another element's site, and might come apart.", "r²SCAN": -1.04, "PBEsol": -1.06, "RPBE": -0.97}, {"member": "coincidence interface of Al-terminated θ-CuAl2(001) with hcp Co(0001)"}, {"member": "coincidence interface of Al-terminated θ-CuAl2(001) with two sheets of graphene", "note": "In the perfect crystal its lowest form is Al on Cu and what that has displaced, which in r²SCAN+rVV10 is 0.71 eV under the lowest listed one with no antisite. For the Al interstitial, at the interface: in RPBE+D4, the program warns that its dispersion energy in the cell without the defect may not compare with other structures'. For the Al interstitial, at the interface: in RPBE+D4, the program warns that its dispersion energy at its lowest form may not compare with other structures'. For the Al interstitial, at the interface: in RPBE+D4, the program warns that its dispersion energy at its highest point along [010] may not compare with other structures'. For the Al interstitial, in the perfect crystal: its lowest form has an atom on another element's site, and might come apart. ", "r²SCAN+rVV10": -0.51, "rev-vdW-DF2": -0.41, "RPBE+D4": -0.73}]}, {"quantity": "migration barrier in the easiest direction less the perfect crystal's, in eV", "methods_and_checks": [{"for": ["coincidence interface of Al-terminated θ-CuAl2(001) with N-terminated WC-type TaN(0001)", "coincidence interface of Al-terminated θ-CuAl2(001) with O-terminated α-quartz SiO2(0001)", "coincidence interface of Al-terminated θ-CuAl2(001) with Ta-terminated WC-type TaN(0001)", "coincidence interface of Al-terminated θ-CuAl2(001) with Ti(0001)", "coincidence interface of Al-terminated θ-CuAl2(001) with TiN(001)"], "about": "r²SCAN forms and saddles in the DFT code, from a learned potential's search, with the other methods as single points on those structures, scaled to their own lattices. They're at 0 K, with one defect in a small periodic cell. Each migration barrier counts from the lowest state in its own cell, so an interface that binds the mover can have a higher one than the crystal and still carry more. A migration barrier leaves out the cost of forming the defect. Antisites weren't sought beside a guest, while one of the host's own defects stands for any small group that was found with that atom less or more. Guests weren't tried inside the liner or cap. This sort missed its lab check, of activation energies along wires' interfaces. Differences between liners or caps were off by 0.39 eV, or 128% of their measured size. Real liners and caps are often amorphous, and ours are crystals."}, {"for": ["coincidence interface of Al-terminated θ-CuAl2(001) with hcp Co(0001)"], "about": "Each migration barrier counts from the lowest state in its own cell, so an interface that binds the mover can have a higher one than the crystal and still carry more. A migration barrier leaves out the cost of forming the defect. Antisites weren't sought beside a guest, while one of the host's own defects stands for any small group that was found with that atom less or more. Guests weren't tried inside the liner or cap. This sort missed its lab check, of activation energies along wires' interfaces. Differences between liners or caps were off by 0.39 eV, or 128% of their measured size. Real liners and caps are often amorphous, and ours are crystals."}, {"for": ["coincidence interface of Al-terminated θ-CuAl2(001) with two sheets of graphene"], "about": "r²SCAN+rVV10 forms and saddles in the DFT code, from a learned potential's search, with the other methods as single points on those structures, scaled to their own lattices. They're at 0 K, with one defect in a small periodic cell. Each migration barrier counts from the lowest state in its own cell, so an interface that binds the mover can have a higher one than the crystal and still carry more. A migration barrier leaves out the cost of forming the defect. Antisites weren't sought beside a guest, while one of the host's own defects stands for any small group that was found with that atom less or more. Guests weren't tried inside the liner or cap. This sort missed its lab check, of activation energies along wires' interfaces. Differences between liners or caps were off by 0.39 eV, or 128% of their measured size. Real liners and caps are often amorphous, and ours are crystals."}], "members": [{"member": "coincidence interface of Al-terminated θ-CuAl2(001) with N-terminated WC-type TaN(0001)", "note": "In the perfect crystal its lowest form is Al on Cu and what that has displaced, which in r²SCAN is 0.69 eV under the lowest listed one with no antisite. For the Al interstitial, at the interface: its route along [010] passes a form with an atom on another element's site, and such routes weren't sought systematically. For the Al interstitial, at the interface: its highest hop along [010] moves 3 atoms at once, by 7.7 Å in all, in a cell only 8.5 Å wide, so its barrier may depend on that width. For the Al interstitial, in the perfect crystal: its lowest form has an atom on another element's site, and might come apart. The clean interface already has Cu on or near sites of the crystal's Al (2.6 to 3.2 Å from the plane) and Al on a site of the crystal's Cu (3.6 Å from the plane). Sites here are named by their atoms in the clean cell. So a guest or vacancy in such an atom's place is really on the other sublattice, and its binding includes that antisite's removal, while the other element in its place restores the crystal's order.", "r²SCAN": 0.82, "PBEsol": 0.68, "RPBE": 0.72}, {"member": "coincidence interface of Al-terminated θ-CuAl2(001) with O-terminated α-quartz SiO2(0001)", "note": "In the perfect crystal its lowest form is Al on Cu and what that has displaced, which in r²SCAN is 0.69 eV under the lowest listed one with no antisite. For the Al interstitial, at the interface: its highest hop along [010] moves 4 atoms at once, by 6.6 Å in all, in a cell only 8.5 Å wide, so its barrier may depend on that width. For the Al interstitial, in the perfect crystal: its lowest form has an atom on another element's site, and might come apart.", "r²SCAN": 0.09, "PBEsol": 0.13, "RPBE": 0.3}, {"member": "coincidence interface of Al-terminated θ-CuAl2(001) with Ta-terminated WC-type TaN(0001)", "note": "At the interface its lowest form is Al on Cu and what that has displaced, which in r²SCAN is 0.27 eV under the lowest listed one with no antisite. In the perfect crystal its lowest form is Al on Cu and what that has displaced, which in r²SCAN is 0.69 eV under the lowest listed one with no antisite. For the Al interstitial, at the interface: in this narrow cell it can travel through its periodic image, by a closed row of displaced atoms or by leaving a part of itself behind, which is no lone defect's route. Such forms, and the hops whose proposed paths do so, were set aside. For the Al interstitial, at the interface: its lowest form has an atom on another element's site, and might come apart. For the Al interstitial, in the perfect crystal: its lowest form has an atom on another element's site, and might come apart. Unlike atoms of the wire have changed places beside the clean interface, so some may lie on the other element's sites. Sites here are named by their atoms in the clean cell. So a guest or vacancy in such an atom's place is really on the other sublattice, and its binding includes that antisite's removal, while the other element in its place restores the crystal's order.", "r²SCAN": 0.12, "PBEsol": 0.07, "RPBE": 0.07}, {"member": "coincidence interface of Al-terminated θ-CuAl2(001) with Ti(0001)", "note": "In the perfect crystal its lowest form is Al on Cu and what that has displaced, which in r²SCAN is 0.69 eV under the lowest listed one with no antisite. For the Al interstitial, at the interface: in this narrow cell it can travel through its periodic image, by a closed row of displaced atoms or by leaving a part of itself behind, which is no lone defect's route. Such forms, and the hops whose proposed paths do so, were set aside. For the Al interstitial, at the interface: its route along [010] passes a form with an atom on another element's site, and such routes weren't sought systematically. For the Al interstitial, at the interface: in r²SCAN, the cell without the defect is magnetic, which may be an artefact. For the Al interstitial, at the interface: the final single point at its lowest form is magnetic, which lowers it by 0.08 eV in r²SCAN, and it wasn't relaxed in that state. For the Al interstitial, at the interface: the final single point at its highest point along [010] is magnetic, which lowers it by 0.09 eV in r²SCAN, and it wasn't relaxed in that state. For the Al interstitial, at the interface: its highest hop along [010] moves 5 atoms at once, by 8.3 Å in all, in a cell only 8.5 Å wide, so its barrier may depend on that width. For the Al interstitial, in the perfect crystal: its lowest form has an atom on another element's site, and might come apart.", "r²SCAN": 1.34, "PBEsol": 1.28, "RPBE": 1.25}, {"member": "coincidence interface of Al-terminated θ-CuAl2(001) with TiN(001)", "note": "At the interface its lowest form is Al on Cu and what that has displaced, which in r²SCAN is 0.00 eV under the lowest listed one with no antisite. In the perfect crystal its lowest form is Al on Cu and what that has displaced, which in r²SCAN is 0.69 eV under the lowest listed one with no antisite. For the Al interstitial, at the interface: its lowest form has an atom on another element's site, and might come apart. For the Al interstitial, in the perfect crystal: its lowest form has an atom on another element's site, and might come apart.", "r²SCAN": -0.61, "PBEsol": -0.6, "RPBE": -0.46}, {"member": "coincidence interface of Al-terminated θ-CuAl2(001) with hcp Co(0001)"}, {"member": "coincidence interface of Al-terminated θ-CuAl2(001) with two sheets of graphene", "note": "In the perfect crystal its lowest form is Al on Cu and what that has displaced, which in r²SCAN+rVV10 is 0.71 eV under the lowest listed one with no antisite. For the Al interstitial, at the interface: in RPBE+D4, the program warns that its dispersion energy in the cell without the defect may not compare with other structures'. For the Al interstitial, at the interface: in RPBE+D4, the program warns that its dispersion energy at its lowest form may not compare with other structures'. For the Al interstitial, at the interface: in RPBE+D4, the program warns that its dispersion energy at its highest point along [010] may not compare with other structures'. For the Al interstitial, in the perfect crystal: its lowest form has an atom on another element's site, and might come apart. ", "r²SCAN+rVV10": -0.82, "rev-vdW-DF2": -0.59, "RPBE+D4": -0.78}]}, {"quantity": "activation energy of that mover's dilute flux in the easiest direction less the perfect crystal's, in eV (with the segregation energy counted)", "methods_and_checks": [{"for": ["coincidence interface of Al-terminated θ-CuAl2(001) with N-terminated WC-type TaN(0001)", "coincidence interface of Al-terminated θ-CuAl2(001) with O-terminated α-quartz SiO2(0001)", "coincidence interface of Al-terminated θ-CuAl2(001) with Ta-terminated WC-type TaN(0001)", "coincidence interface of Al-terminated θ-CuAl2(001) with Ti(0001)", "coincidence interface of Al-terminated θ-CuAl2(001) with TiN(001)"], "about": "r²SCAN forms and saddles in the DFT code, from a learned potential's search, with the other methods as single points on those structures, scaled to their own lattices. They're at 0 K, with one defect in a small periodic cell. Each migration barrier counts from the lowest state in its own cell, so an interface that binds the mover can have a higher one than the crystal and still carry more. A migration barrier leaves out the cost of forming the defect. Antisites weren't sought beside a guest, while one of the host's own defects stands for any small group that was found with that atom less or more. Guests weren't tried inside the liner or cap. This sort missed its lab check, of activation energies along wires' interfaces. Differences between liners or caps were off by 0.39 eV, or 128% of their measured size. Real liners and caps are often amorphous, and ours are crystals."}, {"for": ["coincidence interface of Al-terminated θ-CuAl2(001) with hcp Co(0001)"], "about": "Each migration barrier counts from the lowest state in its own cell, so an interface that binds the mover can have a higher one than the crystal and still carry more. A migration barrier leaves out the cost of forming the defect. Antisites weren't sought beside a guest, while one of the host's own defects stands for any small group that was found with that atom less or more. Guests weren't tried inside the liner or cap. This sort missed its lab check, of activation energies along wires' interfaces. Differences between liners or caps were off by 0.39 eV, or 128% of their measured size. Real liners and caps are often amorphous, and ours are crystals."}, {"for": ["coincidence interface of Al-terminated θ-CuAl2(001) with two sheets of graphene"], "about": "r²SCAN+rVV10 forms and saddles in the DFT code, from a learned potential's search, with the other methods as single points on those structures, scaled to their own lattices. They're at 0 K, with one defect in a small periodic cell. Each migration barrier counts from the lowest state in its own cell, so an interface that binds the mover can have a higher one than the crystal and still carry more. A migration barrier leaves out the cost of forming the defect. Antisites weren't sought beside a guest, while one of the host's own defects stands for any small group that was found with that atom less or more. Guests weren't tried inside the liner or cap. This sort missed its lab check, of activation energies along wires' interfaces. Differences between liners or caps were off by 0.39 eV, or 128% of their measured size. Real liners and caps are often amorphous, and ours are crystals."}], "members": [{"member": "coincidence interface of Al-terminated θ-CuAl2(001) with N-terminated WC-type TaN(0001)", "note": "In the perfect crystal its lowest form is Al on Cu and what that has displaced, which in r²SCAN is 0.69 eV under the lowest listed one with no antisite. For the Al interstitial, at the interface: its route along [010] passes a form with an atom on another element's site, and such routes weren't sought systematically. For the Al interstitial, at the interface: its highest hop along [010] moves 3 atoms at once, by 7.7 Å in all, in a cell only 8.5 Å wide, so its barrier may depend on that width. For the Al interstitial, in the perfect crystal: its lowest form has an atom on another element's site, and might come apart. The clean interface already has Cu on or near sites of the crystal's Al (2.6 to 3.2 Å from the plane) and Al on a site of the crystal's Cu (3.6 Å from the plane). Sites here are named by their atoms in the clean cell. So a guest or vacancy in such an atom's place is really on the other sublattice, and its binding includes that antisite's removal, while the other element in its place restores the crystal's order.", "r²SCAN": -0.83, "PBEsol": -1.14, "RPBE": -0.63}, {"member": "coincidence interface of Al-terminated θ-CuAl2(001) with O-terminated α-quartz SiO2(0001)", "note": "In the perfect crystal its lowest form is Al on Cu and what that has displaced, which in r²SCAN is 0.69 eV under the lowest listed one with no antisite. For the Al interstitial, at the interface: its highest hop along [010] moves 4 atoms at once, by 6.6 Å in all, in a cell only 8.5 Å wide, so its barrier may depend on that width. For the Al interstitial, in the perfect crystal: its lowest form has an atom on another element's site, and might come apart.", "r²SCAN": -1.14, "PBEsol": -1.19, "RPBE": -0.78}, {"member": "coincidence interface of Al-terminated θ-CuAl2(001) with Ta-terminated WC-type TaN(0001)", "note": "At the interface its lowest form is Al on Cu and what that has displaced, which in r²SCAN is 0.27 eV under the lowest listed one with no antisite. In the perfect crystal its lowest form is Al on Cu and what that has displaced, which in r²SCAN is 0.69 eV under the lowest listed one with no antisite. For the Al interstitial, at the interface: in this narrow cell it can travel through its periodic image, by a closed row of displaced atoms or by leaving a part of itself behind, which is no lone defect's route. Such forms, and the hops whose proposed paths do so, were set aside. For the Al interstitial, at the interface: its lowest form has an atom on another element's site, and might come apart. For the Al interstitial, in the perfect crystal: its lowest form has an atom on another element's site, and might come apart. Unlike atoms of the wire have changed places beside the clean interface, so some may lie on the other element's sites. Sites here are named by their atoms in the clean cell. So a guest or vacancy in such an atom's place is really on the other sublattice, and its binding includes that antisite's removal, while the other element in its place restores the crystal's order.", "r²SCAN": -1.19, "PBEsol": -1.32, "RPBE": -1.18}, {"member": "coincidence interface of Al-terminated θ-CuAl2(001) with Ti(0001)", "note": "In the perfect crystal its lowest form is Al on Cu and what that has displaced, which in r²SCAN is 0.69 eV under the lowest listed one with no antisite. For the Al interstitial, at the interface: in this narrow cell it can travel through its periodic image, by a closed row of displaced atoms or by leaving a part of itself behind, which is no lone defect's route. Such forms, and the hops whose proposed paths do so, were set aside. For the Al interstitial, at the interface: its route along [010] passes a form with an atom on another element's site, and such routes weren't sought systematically. For the Al interstitial, at the interface: in r²SCAN, the cell without the defect is magnetic, which may be an artefact. For the Al interstitial, at the interface: the final single point at its lowest form is magnetic, which lowers it by 0.08 eV in r²SCAN, and it wasn't relaxed in that state. For the Al interstitial, at the interface: the final single point at its highest point along [010] is magnetic, which lowers it by 0.09 eV in r²SCAN, and it wasn't relaxed in that state. For the Al interstitial, at the interface: its highest hop along [010] moves 5 atoms at once, by 8.3 Å in all, in a cell only 8.5 Å wide, so its barrier may depend on that width. For the Al interstitial, in the perfect crystal: its lowest form has an atom on another element's site, and might come apart.", "r²SCAN": -0.79, "PBEsol": -0.79, "RPBE": -0.66}, {"member": "coincidence interface of Al-terminated θ-CuAl2(001) with TiN(001)", "note": "At the interface its lowest form is Al on Cu and what that has displaced, which in r²SCAN is 0.00 eV under the lowest listed one with no antisite. In the perfect crystal its lowest form is Al on Cu and what that has displaced, which in r²SCAN is 0.69 eV under the lowest listed one with no antisite. For the Al interstitial, at the interface: its lowest form has an atom on another element's site, and might come apart. For the Al interstitial, in the perfect crystal: its lowest form has an atom on another element's site, and might come apart.", "r²SCAN": -1.65, "PBEsol": -1.66, "RPBE": -1.43}, {"member": "coincidence interface of Al-terminated θ-CuAl2(001) with hcp Co(0001)"}, {"member": "coincidence interface of Al-terminated θ-CuAl2(001) with two sheets of graphene", "note": "In the perfect crystal its lowest form is Al on Cu and what that has displaced, which in r²SCAN+rVV10 is 0.71 eV under the lowest listed one with no antisite. For the Al interstitial, at the interface: in RPBE+D4, the program warns that its dispersion energy in the cell without the defect may not compare with other structures'. For the Al interstitial, at the interface: in RPBE+D4, the program warns that its dispersion energy at its lowest form may not compare with other structures'. For the Al interstitial, at the interface: in RPBE+D4, the program warns that its dispersion energy at its highest point along [010] may not compare with other structures'. For the Al interstitial, in the perfect crystal: its lowest form has an atom on another element's site, and might come apart. ", "r²SCAN+rVV10": -1.33, "rev-vdW-DF2": -1.01, "RPBE+D4": -1.51}]}]}